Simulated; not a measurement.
{"property": "how strain changes a point defect's energies", "host": "crystalline InGaZnO4 with Ga and Zn ordered", "formula": "InGaZnO4", "defect": "a vacancy of In paired with a vacancy of O", "symbol": "v_In–v_O", "method": "Plane-wave PAW DFT, in a supercell of 168 sites with one k-point away from Γ, Gaussian smearing of 0.01 eV and no symmetry, at 0 K and without vibrations, dispersion or spin–orbit coupling. Each charge starts from its own lowest site, structure and spin, which a search of many sites, rebonded shapes and random moves had found in r²SCAN and HSE06, without strain and with an older build. HSE06 relaxed the atoms to 0.005 eV/Å without strain, and to 0.01 at each strain of the series. DD-r²SCAN, r²SCAN and HSEsol each moved the atoms again, without strain. Each method has its own lattice and elastic constants, and its cutoff's middle is 510 eV in HSE06, 570 eV in DD-r²SCAN, 570 eV in r²SCAN and 570 eV in HSEsol. DD-r²SCAN is a dielectric-dependent global hybrid on r²SCAN, whose 24.7% of exact exchange is the inverse of r²SCAN's optical permittivity. Each relaxed cell was searched for lower electronic states, with an open shell's net spin held. A strained one starts from the unstrained structure and magnetic order, so another form may come lower under strain. Dipoles come from the stress less the perfect supercell's, averaged over the defect's own symmetry. Charged formation energies have Kumagai and Oba's correction, with r²SCAN's static permittivity and its slope in the strain. Their dipoles take the band edge's own slope, in place of the program's estimated offset.", "known_error": "Against measurements, and as a share of their mean size, HSE06 missed the volumes of 12 dopants in Si, Ge, GaAs and diamond by 20% on average, the pressure shifts of 16 levels in Si, Ge, GaAs and InP by 19%, and the traceless dipoles of 6 defects in Si and diamond by 26%, with every clear sign right. Most of those levels' shifts are largely the band's own. No other host was checked, and so no oxide or nitride.", "definitions": "Strain and stress are positive in tension. The conventional cell's a lies along x and its b in the plane of x and y, and tensors are listed as xx, yy, zz, yz, xz and xy. The elastic dipole is minus the formation energy's slope in the strain, with the atoms' chemical potentials fixed. The relaxation volume is that energy's slope in the pressure, where 1 Å³ is 6.24 meV/GPa. It's the crystal's change of volume at a fixed number of sites. An atom's listed neighbours are only its nearest, and may leave out bonds that are over about a tenth longer. So these volumes and the series leave out the new site that a vacancy's atom may take elsewhere, which its formation volume and enthalpy would include. A charged defect's values depend on where its electrons go, and have the Fermi level tied to the valence band's top unless they name the conduction band. Where a strain splits either edge, dipoles and slopes take its mean, while the series takes the highest valence state and the lowest conduction one. Under biaxial strain the crystal is a film on the named plane with a free face, and under uniaxial stress a bar along the named direction with free sides, both by linear elasticity. The values hold only for the printed form and its copies under the host's symmetry. Any form on an unlike site or along an unlike bond wasn't strained, though it can lie close in energy and have slopes of the other sign.", "notes": ["By the search it can also take the charge +2, at which it wasn't strained.", "All the methods share a supercell and k-point that needn't have the host's symmetry. Where an unpaired electron has nearly equal orbitals to choose from, that can pick one or turn the dipole.", "r²SCAN has no value for the charge 0, since its spin was shared out differently."], "host_crystal": {"space_group": "P2/m", "a_b_c_Å": {"HSE06": [5.751, 3.292, 8.862], "DD-r²SCAN": [5.718, 3.272, 8.774], "r²SCAN": [5.758, 3.296, 8.828], "HSEsol": [5.709, 3.269, 8.758]}, "β_in_HSE06_degrees": 103.1, "volume_per_atom_Å3": {"HSE06": 11.67, "DD-r²SCAN": 11.42, "r²SCAN": 11.65, "HSEsol": 11.37}, "bulk_modulus_GPa": {"HSE06": 171, "DD-r²SCAN": 189, "r²SCAN": 176, "HSEsol": 187}, "elastic_constants_in_HSE06_GPa": {"C11": 278, "C12": 146, "C13": 133, "C15": 8, "C22": 283, "C23": 132, "C25": -10, "C33": 206, "C35": 2, "C44": 73, "C46": -11, "C55": 71, "C66": 66}, "band_gap_eV": {"HSE06": 3.03, "DD-r²SCAN": 4.2, "r²SCAN": 1.79, "HSEsol": 3.04}, "gap_under_pressure_meV_per_GPa": {"HSE06": 23.1, "DD-r²SCAN": 23.0, "r²SCAN": 19.7, "HSEsol": 22.7}, "dipole_to_add_per_unit_charge_for_the_conduction_band_in_HSE06_eV": [6.1, 8.3, 1.0, 0.0, 0.0, 0.0]}, "states": [{"charge": 0, "net_spin_μB": 1, "structure_in_HSE06": {"point_group_within_0.04_Å": "m", "in_words": "A site of In, which in the perfect crystal has 6 neighbours at a mean 2.19 Å, is empty, with 5 O at 2.38 to 2.42 Å from its middle. A site of O, which in the perfect crystal has 4 neighbours at a mean 2.12 Å, is empty, with 1 Zn at 2.28 Å and 2 In at 2.37 Å from its middle. The largest moments, in μB, are 0.88 on O.", "nearest_atoms_Å": ["Zn -0.92 0.00 2.79", "In -1.94 -1.79 -0.68", "In -1.95 1.79 -0.67", "O 3.04 -0.01 -1.65", "O -0.13 1.78 -1.66", "O -0.12 -1.79 -1.68", "O 2.01 1.81 0.69", "O 2.02 -1.82 0.68"]}, "elastic_dipole_eV": {"HSE06": [-0.6, 4.3, 7.7, 0.0, 3.4, 0.0], "DD-r²SCAN": [-1.0, 4.1, 7.6, 0.0, 3.6, 0.0], "HSEsol": [-0.7, 4.1, 6.6, 0.0, 3.2, 0.0]}, "relaxation_volume_Å3": {"HSE06": 4.6, "DD-r²SCAN": 3.8, "HSEsol": 3.5}, "slopes_of_the_formation_energy": {"meV_per_%_of_biaxial_strain": {"(0 0 1)": {"HSE06": 59, "DD-r²SCAN": 60, "HSEsol": 44}}, "meV_per_%_of_strain_under_uniaxial_stress": {"[1 0 0]": {"HSE06": 58, "DD-r²SCAN": 60, "HSEsol": 52}}}}, {"charge": -1, "net_spin_μB": 0, "structure_in_HSE06": {"point_group_within_0.1_Å": "m", "in_words": "A site of In, which in the perfect crystal has 6 neighbours at a mean 2.19 Å, is empty, with 5 O at 2.39 to 2.47 Å from its middle. A site of O, which in the perfect crystal has 4 neighbours at a mean 2.12 Å, is empty, with 1 Zn at 2.28 Å and 2 In at 2.36 to 2.37 Å from its middle.", "nearest_atoms_Å": ["Zn -0.92 -0.01 2.79", "In -1.95 1.79 -0.66", "In -1.95 -1.80 -0.68", "O -0.14 1.78 -1.66", "O 3.10 -0.01 -1.60", "O -0.14 -1.80 -1.69", "O 2.02 1.85 0.71", "O 2.04 -1.87 0.70"]}, "elastic_dipole_eV": {"HSE06": [-0.5, 4.2, 4.6, 0.0, 2.9, 0.0], "DD-r²SCAN": [-1.1, 3.7, 4.5, 0.0, 3.2, 0.0], "r²SCAN": [-1.9, 2.4, 2.5, -0.2, 3.1, -0.2], "HSEsol": [-0.8, 4.0, 3.8, 0.0, 2.7, 0.0]}, "relaxation_volume_Å3": {"HSE06": 3.0, "DD-r²SCAN": 2.4, "r²SCAN": 1.1, "HSEsol": 2.3}, "relaxation_volume_with_the_Fermi_level_at_the_conduction_band_Å3": {"HSE06": -0.7, "DD-r²SCAN": -1.3, "r²SCAN": -2.0, "HSEsol": -1.4}, "slopes_of_the_formation_energy": {"meV_per_%_of_biaxial_strain": {"(0 0 1)": {"HSE06": 19, "DD-r²SCAN": 26, "r²SCAN": 24, "HSEsol": 12}}, "meV_per_%_of_strain_under_uniaxial_stress": {"[1 0 0]": {"HSE06": 42, "DD-r²SCAN": 46, "r²SCAN": 42, "HSEsol": 41}}}}], "levels": [{"transition": "(0/-1)", "above_the_valence_band_eV": {"HSE06": 1.12, "DD-r²SCAN": 1.77, "HSEsol": 1.0}, "growth_of_its_distance_from_the_valence_band_meV_per_GPa": {"HSE06": -9, "DD-r²SCAN": -9, "HSEsol": -7}, "growth_of_its_distance_from_the_conduction_band_meV_per_GPa": {"HSE06": 32, "DD-r²SCAN": 32, "HSEsol": 30}}], "agreement_of_the_methods": "Each of the defect's volumes and slopes has 3 to 4 methods. Of the 9 that aren't close to zero, they agree on every sign, and their range is a median 24% of the largest size. They agree on the order of the charges' volumes.", "series_in_HSE06": {"hydrostatic_pressure": {"volume_change_%": [-1.5, 0.0, 1.5], "pressure_GPa": [2.68, 0.0, -2.45], "band_gap_eV": [3.092, 3.032, 2.974], "charge_0": {"change_in_formation_energy_meV": [61, 0, -85], "mean_distance_from_an_empty_site_of_In_to_its_neighbours_Å": [2.367, 2.397, 2.426], "mean_distance_from_an_empty_site_of_O_to_its_neighbours_Å": [2.307, 2.338, 2.37]}, "charge_-1": {"change_in_formation_energy_meV": [38, 0, -60], "mean_distance_from_an_empty_site_of_In_to_its_neighbours_Å": [2.403, 2.431, 2.458], "mean_distance_from_an_empty_site_of_O_to_its_neighbours_Å": [2.305, 2.339, 2.372]}, "(0/-1)_above_the_valence_band_eV": [1.097, 1.12, 1.145]}, "biaxial_strain_on_(0 0 1)": {"strain_%": [-2.0, -1.0, 0.0, 1.0, 2.0], "stress_GPa": [-5.47, -2.64, 0.0, 2.47, 4.77], "volume_change_per_unit_strain": 0.71, "band_gap_eV": [3.303, 3.166, 3.032, 2.904, 2.783], "rise_of_the_valence_top_beyond_its_mean_slope_meV": [0, 0, 0, -1, -5], "charge_0": {"change_in_formation_energy_meV": [-220, -84, 0, 35, 28], "mean_distance_from_an_empty_site_of_In_to_its_neighbours_Å": [2.34, 2.371, 2.397, 2.419, 2.436], "mean_distance_from_an_empty_site_of_O_to_its_neighbours_Å": [2.347, 2.341, 2.338, 2.339, 2.342]}, "charge_-1": {"change_in_formation_energy_meV": [-150, -47, 0, -3, -50], "mean_distance_from_an_empty_site_of_In_to_its_neighbours_Å": [2.372, 2.403, 2.431, 2.455, 2.474], "mean_distance_from_an_empty_site_of_O_to_its_neighbours_Å": [2.35, 2.342, 2.339, 2.338, 2.341]}, "(0/-1)_above_the_valence_band_eV": [1.19, 1.156, 1.12, 1.081, 1.042]}, "uniaxial_stress_along_[1 0 0]": {"strain_%": [-1.0, 0.0, 1.0], "stress_GPa": [-1.73, 0.0, 1.7], "volume_change_per_unit_strain": 0.24, "band_gap_eV": [3.063, 3.032, 3.002], "charge_0": {"change_in_formation_energy_meV": [-64, 0, 53], "mean_distance_from_an_empty_site_of_In_to_its_neighbours_Å": [2.393, 2.397, 2.401], "mean_distance_from_an_empty_site_of_O_to_its_neighbours_Å": [2.342, 2.338, 2.335]}, "charge_-1": {"change_in_formation_energy_meV": [-48, 0, 36], "mean_distance_from_an_empty_site_of_In_to_its_neighbours_Å": [2.426, 2.431, 2.435], "mean_distance_from_an_empty_site_of_O_to_its_neighbours_Å": [2.343, 2.339, 2.334]}, "(0/-1)_above_the_valence_band_eV": [1.136, 1.12, 1.103]}}, "run_times": ["HSE06 relaxation and search for lower states of the perfect supercell, in the DFT code (168 atoms): 39 s on one H100.", "HSE06 relaxation and search for lower states, in the DFT code, 2 runs (166 atoms): 32 to 43 s each on one H200.", "HSE06 relaxations and searches for lower states under strain of the perfect supercell, in the DFT code, 3 runs (168 atoms): 62 to 110 s each on one H200.", "HSE06 relaxations and searches for lower states under strain, in the DFT code, 2 runs (166 atoms): 213 to 274 s each on one H200.", "DD-r²SCAN relaxation and search for lower states of the perfect supercell, in the DFT code (168 atoms): 48 s on one H200.", "DD-r²SCAN relaxation and search for lower states, in the DFT code, 2 runs (166 atoms): 47 to 60 s each on one H200.", "r²SCAN relaxation and search for lower states of the perfect supercell, in the DFT code (168 atoms): 88 s on 16 vCPUs (AMD EPYC).", "r²SCAN relaxation and search for lower states, in the DFT code, 2 runs (166 atoms): 78 to 210 s each on 16 vCPUs (AMD EPYC).", "HSEsol relaxation and search for lower states of the perfect supercell, in the DFT code (168 atoms): 53 s on one H200.", "HSEsol relaxation and search for lower states, in the DFT code, 2 runs (166 atoms): 46 to 63 s each on one H200."]}